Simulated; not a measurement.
{"material": "Pnma LaRhO₃(110) on I4₁/amd SrCu₂O₂(100)", "family": "junctions of semiconductors and insulators", "design": {"substrate": "SrCu2O2", "film": "LaRhO3", "fit": 1}, "method": "One abrupt interface between two stoichiometric slabs in vacuum, at 0 K, with the film strained to the substrate. Indices are on the axes of each space group's standard setting. Each crystal was relaxed beforehand in r²SCAN+rVV10 in VASP. The learned potential PET-MAD ranked its faces and endings, and with D3 chose the arrangement, and but for magnetic metals and some other magnets set the film's thinning and inner displacements and each slab's far face, which DFT holds as they are. r²SCAN+rVV10 in our DFT code (PAW, 480 eV, dipole correction) relaxed up to 6 Å on each side of the interface, and the same atoms of each slab alone, for up to three pairs of endings. The values are those of the pair with the highest work of separation less the cost of its two cuts, which is the potential's less what the bare slabs gain in DFT. Band edges are those of the unstrained bulk crystals in HSE06, plus any spin–orbit shift from r²SCAN in VASP, lined up by the atoms' potentials in each slab's middle, and followed to the interface along any field there.", "check_against_measurements": {"summary": "The valence offsets were compared with published measurements on 103 pairs, whatever face was measured, and the conduction offsets on 40, many of them derived from measured gaps. They were 0.91 and 0.93 eV off (root mean square). Half of the valence offsets were within 0.38 eV, but 19 missed by over 1 eV, and the worst by 3.9 eV. Sorted afterwards, those with a face that is said to be made neutral by a partly filled plane, or with a warning of a field, did no better than predicting no change, and those with a gap of over 6 eV were about 1.2 eV off. The work and the dipole are unchecked. About a fifth of the library was added after this comparison: most of its magnets, ordered alloys and semimetals, every crystal of over 24 atoms, and those with Pr, Nd or a noble gas.", "properties": {"valence offset": {"bar": "missed, with a mean error in a change of 0.92 eV, against a bar of 0.35 and 1.76 for predicting no change", "least_change_taken_as_resolved": "0.95 eV"}, "conduction offset": {"bar": "missed, with a mean error in a change of 0.70 eV, against a bar of 0.35 and 1.42 for predicting no change", "least_change_taken_as_resolved": "0.95 eV"}}}, "known_limit": "Our DFT code often warns that a k-mesh, which is shifted off Γ, lacks the crystal's symmetry. For 107 bulk crystals with that warning, the HSE06 gaps were within 0.1 eV of VASP's. Its effect on the slabs is untested.", "warnings": ["Nothing tests how far the two crystals would react in time, or whether this interface could be grown. Other faces, endings or oxygen contents can give very different values."], "caution": "Some of these results are doubtful; see the notes after them.", "substrate": {"formula": "SrCu2O2", "space_group": "I4_1/amd", "lattice_lengths_A": [5.418, 5.418, 9.833], "face": "(100)", "cells_in_the_ending": 1, "outer_planes_before_relaxing": "Cu, Sr₂Cu₂O₄ at 1.4 Å, Cu₂ at 2.7 Å (the cut goes through a plane of Cu₂, and leaves it partly filled, with Cu)", "on_the_relaxed_bare_face": "each element's outermost atom lies at a depth of 0.0 Å for Cu, 0.4 Å for O and 0.5 Å for Sr", "hse06_gap_eV": 3.09, "r2scan_rvv10_gap_without_spin_orbit_coupling_eV": 2.03, "spin_orbit_coupling_included": true, "bare_ionisation_energy_eV": 4.73, "bare_electron_affinity_eV": 1.64}, "film": {"formula": "LaRhO3", "space_group": "Pnma", "lattice_lengths_A": [5.721, 7.881, 5.514], "face": "(110)", "cells_in_the_ending": 1, "outer_planes_before_relaxing": "Rh, LaO at 0.8 Å, O₄ at 1.2 Å, LaO at 1.5 Å (the cut goes through a plane of Rh₂, and leaves it partly filled, with Rh)", "on_the_relaxed_bare_face": "each element's outermost atom lies at a depth of 0.0 Å for Rh, 0.3 Å for O and 0.3 Å for La", "note": "The lattice lengths are the unstrained crystal's, and the bare levels the strained film's.", "hse06_gap_eV": 2.15, "r2scan_rvv10_gap_without_spin_orbit_coupling_eV": 0.87, "spin_orbit_coupling_included": true, "bare_ionisation_energy_eV": 4.69, "bare_electron_affinity_eV": 2.54}, "fit": "1 cell of LaRhO₃(110) on 1 of SrCu₂O₂(100), with [001] along [010], in 53.3 Å² and 170 atoms; the film is strained by +1.0% and −1.7% in the plane and +0.6% along its normal", "values": {"valence_offset_eV": -0.02, "conduction_offset_eV": -0.97, "work_of_separation_J_per_m2": 1.9, "shortest_distance_across_A": 1.86, "interface_dipole_eV": -0.06, "alignment": "between types I and II, as the two valence edges are nearly level"}, "standard_errors": {}, "definitions": {"valence_offset_eV": "The film's valence edge less the substrate's.", "conduction_offset_eV": "The film's conduction edge less the substrate's.", "work_of_separation_J_per_m2": "The energy to part the interface into two relaxed slabs, with the film still strained.", "shortest_distance_across_A": "The shortest distance between an atom of the substrate and one of the film.", "interface_dipole_eV": "How far joining raises the film's levels against the substrate's, from where a common vacuum level puts them."}, "search": ["the learned potential PET-MAD, with D3's dispersion, relaxed 32 placings, and has a work of separation of 1.89 J/m² for this one", "SrCu₂O₂ ends, before relaxing and in one cell of its face, in Cu, Sr₂Cu₂O₄ at 1.4 Å, Cu₂ at 2.7 Å (the cut goes through a plane of Cu₂, and leaves it partly filled, with Cu)", "LaRhO₃ ends, before relaxing and in one cell of its face, in Rh, LaO at 0.8 Å, O₄ at 1.2 Å, LaO at 1.5 Å (the cut goes through a plane of Rh₂, and leaves it partly filled, with Rh)"], "other_endings": [], "bonding": "shortest distance across 1.86 Å (O–Cu, the film's atom first); contacts within 1.17 times their covalent radii and 0.7 Å of both atoms' shortest: O–Cu 5.6 per nm² at 1.86–2.29 Å, Rh–O 1.9 per nm² at 2.10 Å, O–Sr 7.5 per nm² at 2.44–3.02 Å, Rh–Cu 3.8 per nm² at 2.65–2.67 Å, La–Cu 3.8 per nm² at 3.01–3.20 Å, La–O 1.9 per nm² at 3.19 Å", "structure": {"cell_A": [[5.418, 0.0, 0.0], [0.0, 9.833, 0.0], [0.0, 0.0, 56.0]], "symbols": "Cu Sr Sr Cu Cu O O O O Cu Cu Sr Sr Cu Cu O O O O Cu Cu Sr Sr Cu Cu O O O O Cu Cu Sr Sr Cu Cu O O O O Cu Cu Sr Sr Cu Cu O O O O Cu Cu Sr Sr Cu Cu O O O O Cu Cu Sr Sr Cu Cu O O O O Cu Rh O La O O O O La O Rh Rh O La O O O O La O Rh Rh O La O O O O La O Rh Rh O La O O O O La O Rh Rh O La O O O O La O Rh Rh O La O O O O La O Rh Rh O La O O O O La O Rh Rh O La O O O O La O Rh Rh O La O O O O La O Rh Rh O La O O O O La O Rh", "substrate_atoms": 70, "positions_from_the_learned_potential_A": [[5.42, 0.55, 7.48], [2.71, 2.34, 8.06], [0.0, 4.89, 8.04], [1.36, 8.48, 8.0], [4.05, 8.47, 8.01], [5.42, 2.39, 7.94], [2.7, 4.7, 8.07], [2.71, 9.7, 8.18], [5.42, 7.28, 8.18], [2.71, 5.97, 9.35], [0.0, 1.54, 9.64], [5.42, 7.35, 10.73], [2.71, 9.76, 10.75], [4.06, 3.64, 10.73], [1.36, 3.64, 10.73], [2.71, 7.28, 10.67], [5.42, 0.03, 10.78], [0.0, 4.89, 10.76], [2.71, 2.39, 10.74], [0.0, 1.19, 12.17], [2.71, 6.1, 12.07], [2.71, 2.46, 13.47], [5.42, 4.92, 13.47], [1.35, 8.6, 13.47], [4.06, 8.6, 13.47], [0.0, 2.47, 13.47], [2.71, 4.9, 13.47], [2.71, 0.01, 13.47], [5.42, 7.36, 13.47], [2.71, 6.15, 14.82], [0.0, 1.23, 14.82], [0.0, 7.37, 16.18], [2.71, 0.0, 16.18], [4.06, 3.69, 16.18], [1.35, 3.69, 16.18], [2.71, 7.39, 16.18], [5.42, 9.82, 16.18], [0.0, 4.93, 16.18], [2.71, 2.44, 16.18], [0.0, 1.23, 17.53], [2.71, 6.15, 17.53], [2.71, 2.46, 18.89], [0.0, 4.92, 18.89], [1.35, 8.6, 18.89], [4.06, 8.6, 18.89], [0.0, 2.47, 18.89], [2.71, 4.9, 18.89], [2.71, 0.01, 18.89], [5.42, 7.36, 18.89], [2.71, 6.03, 20.35], [5.42, 1.25, 20.26], [0.0, 7.3, 21.66], [2.71, 9.81, 21.48], [4.06, 3.72, 21.63], [1.37, 3.71, 21.64], [2.71, 7.25, 21.71], [5.42, 0.03, 21.63], [0.01, 4.92, 21.43], [2.72, 2.46, 21.65], [0.02, 1.35, 22.94], [2.69, 6.13, 23.19], [2.8, 2.31, 24.32], [5.3, 5.15, 25.01], [1.29, 8.69, 24.2], [3.91, 8.54, 24.19], [5.37, 2.67, 24.22], [2.68, 5.22, 24.79], [2.67, 9.82, 23.88], [5.38, 7.47, 24.26], [0.15, 2.09, 25.96], [5.33, 4.99, 48.51], [1.21, 6.26, 48.52], [5.13, 8.61, 48.15], [0.05, 3.11, 48.34], [1.0, 0.61, 47.92], [3.66, 1.05, 47.89], [2.94, 8.18, 47.87], [2.47, 3.0, 47.71], [3.67, 5.19, 47.6], [2.34, 6.55, 46.9], [5.19, 1.72, 46.87], [0.71, 7.62, 46.23], [2.38, 9.62, 46.04], [1.78, 4.76, 45.91], [1.45, 2.03, 45.7], [4.07, 2.98, 45.64], [4.72, 0.06, 45.7], [4.96, 5.16, 45.42], [3.46, 7.2, 45.25], [5.13, 8.26, 44.54], [2.39, 3.37, 44.54], [1.38, 9.25, 43.85], [5.22, 1.52, 43.68], [0.21, 6.59, 43.49], [0.74, 3.7, 43.38], [3.45, 4.71, 43.38], [2.92, 1.83, 43.28], [2.51, 6.89, 43.09], [4.09, 9.0, 42.92], [2.41, 0.14, 42.22], [5.12, 5.05, 42.22], [0.73, 1.11, 41.52], [2.31, 3.22, 41.35], [1.9, 8.28, 41.16], [1.37, 5.4, 41.05], [4.09, 6.4, 41.04], [4.61, 3.52, 40.95], [5.02, 8.58, 40.76], [3.44, 0.86, 40.59], [5.12, 1.83, 39.89], [2.41, 6.75, 39.89], [1.38, 2.8, 39.19], [5.22, 4.92, 39.02], [0.21, 0.15, 38.83], [0.74, 7.1, 38.72], [3.45, 8.1, 38.72], [2.92, 5.22, 38.62], [2.51, 0.45, 38.43], [4.09, 2.56, 38.26], [2.41, 3.53, 37.56], [5.12, 8.45, 37.56], [0.73, 4.5, 36.86], [2.31, 6.62, 36.69], [1.9, 1.84, 36.5], [1.37, 8.8, 36.39], [4.09, 9.79, 36.38], [4.61, 6.92, 36.29], [5.02, 2.14, 36.1], [3.44, 4.25, 35.93], [5.12, 5.23, 35.23], [2.41, 0.31, 35.23], [1.38, 6.19, 34.53], [5.22, 8.31, 34.36], [0.21, 3.54, 34.17], [0.74, 0.66, 34.06], [3.45, 1.66, 34.06], [2.92, 8.61, 33.96], [2.51, 3.84, 33.77], [4.09, 5.95, 33.6], [2.41, 6.92, 32.9], [5.12, 2.01, 32.9], [0.73, 7.9, 32.2], [2.31, 0.18, 32.03], [1.9, 5.24, 31.84], [1.37, 2.36, 31.73], [4.09, 3.35, 31.72], [4.6, 0.51, 31.61], [5.02, 5.55, 31.42], [3.45, 7.64, 31.26], [5.13, 8.64, 30.58], [2.41, 3.71, 30.59], [1.39, 9.6, 29.87], [5.23, 1.9, 29.69], [0.23, 6.97, 29.55], [0.75, 4.09, 29.42], [3.43, 5.04, 29.36], [2.91, 2.16, 29.3], [2.5, 7.27, 29.08], [4.11, 9.35, 28.94], [2.41, 0.48, 28.18], [5.13, 5.46, 28.21], [0.77, 1.38, 27.54], [2.47, 3.65, 27.5], [1.9, 8.62, 27.1], [1.41, 5.77, 27.16], [4.11, 6.82, 27.09], [4.74, 3.9, 27.01], [4.99, 9.09, 26.87], [3.43, 1.32, 26.62], [2.47, 7.0, 25.87]], "relaxed_positions_A": [[5.42, 0.55, 7.48], [2.71, 2.34, 8.06], [0.0, 4.89, 8.04], [1.36, 8.48, 8.0], [4.05, 8.47, 8.01], [5.42, 2.39, 7.94], [2.7, 4.7, 8.07], [2.71, 9.7, 8.18], [5.42, 7.28, 8.18], [2.71, 5.97, 9.35], [0.0, 1.54, 9.64], [5.42, 7.35, 10.73], [2.71, 9.76, 10.75], [4.06, 3.64, 10.73], [1.36, 3.64, 10.73], [2.71, 7.28, 10.67], [5.42, 0.03, 10.78], [0.0, 4.89, 10.76], [2.71, 2.39, 10.74], [0.0, 1.19, 12.17], [2.71, 6.1, 12.07], [2.71, 2.46, 13.47], [5.42, 4.92, 13.47], [1.35, 8.6, 13.47], [4.06, 8.6, 13.47], [0.0, 2.47, 13.47], [2.71, 4.9, 13.47], [2.71, 0.01, 13.47], [5.42, 7.36, 13.47], [2.71, 6.15, 14.82], [0.0, 1.23, 14.82], [0.0, 7.37, 16.18], [2.71, 0.0, 16.18], [4.06, 3.69, 16.18], [1.35, 3.69, 16.18], [2.71, 7.39, 16.18], [5.42, 9.82, 16.18], [0.0, 4.93, 16.18], [2.71, 2.44, 16.18], [0.0, 1.23, 17.53], [2.71, 6.15, 17.53], [2.71, 2.46, 18.89], [0.0, 4.92, 18.89], [1.35, 8.6, 18.89], [4.06, 8.6, 18.89], [0.0, 2.47, 18.89], [2.71, 4.9, 18.89], [2.71, 0.01, 18.89], [5.42, 7.36, 18.89], [2.7, 6.04, 20.34], [5.4, 1.25, 20.26], [-0.02, 7.3, 21.59], [2.68, 9.81, 21.46], [4.04, 3.71, 21.64], [1.35, 3.71, 21.65], [2.69, 7.26, 21.71], [5.39, 0.02, 21.64], [-0.01, 4.91, 21.47], [2.7, 2.45, 21.66], [-0.02, 1.35, 22.93], [2.66, 6.11, 23.17], [2.76, 2.27, 24.29], [5.32, 5.12, 24.93], [1.24, 8.6, 24.19], [3.86, 8.52, 24.17], [5.34, 2.68, 24.2], [2.68, 5.2, 24.78], [2.59, 9.76, 23.9], [5.29, 7.43, 24.21], [0.1, 2.15, 25.97], [5.38, 5.02, 48.51], [1.25, 6.29, 48.52], [5.18, 8.64, 48.15], [0.09, 3.13, 48.34], [1.04, 0.64, 47.92], [3.71, 1.08, 47.89], [2.99, 8.21, 47.87], [2.52, 3.03, 47.71], [3.72, 5.22, 47.6], [2.39, 6.58, 46.9], [5.23, 1.75, 46.88], [0.76, 7.65, 46.23], [2.43, 9.65, 46.04], [1.82, 4.79, 45.91], [1.49, 2.06, 45.7], [4.11, 3.01, 45.64], [4.77, 0.09, 45.7], [5.0, 5.19, 45.42], [3.51, 7.23, 45.25], [5.18, 8.29, 44.54], [2.44, 3.4, 44.54], [1.43, 9.28, 43.85], [5.26, 1.55, 43.68], [0.26, 6.62, 43.49], [0.79, 3.73, 43.38], [3.49, 4.73, 43.38], [2.97, 1.85, 43.28], [2.55, 6.91, 43.09], [4.13, 9.02, 42.92], [2.46, 0.17, 42.22], [5.16, 5.08, 42.22], [0.78, 1.14, 41.52], [2.36, 3.25, 41.35], [1.95, 8.31, 41.16], [1.42, 5.43, 41.05], [4.13, 6.43, 41.04], [4.66, 3.55, 40.95], [5.07, 8.61, 40.76], [3.49, 0.89, 40.59], [5.16, 1.86, 39.89], [2.46, 6.78, 39.89], [1.43, 2.83, 39.19], [5.26, 4.94, 39.02], [0.26, 0.18, 38.83], [0.79, 7.12, 38.72], [3.49, 8.13, 38.72], [2.97, 5.25, 38.62], [2.55, 0.47, 38.43], [4.13, 2.58, 38.26], [2.46, 3.56, 37.56], [5.16, 8.47, 37.56], [0.78, 4.53, 36.86], [2.36, 6.64, 36.69], [1.95, 1.87, 36.5], [1.42, 8.82, 36.39], [4.13, 9.82, 36.38], [4.66, 6.95, 36.29], [5.07, 2.17, 36.1], [3.49, 4.28, 35.93], [5.16, 5.26, 35.23], [2.46, 0.34, 35.23], [1.43, 6.22, 34.53], [5.26, 8.34, 34.36], [0.26, 3.57, 34.17], [0.79, 0.68, 34.06], [3.49, 1.69, 34.06], [2.97, 8.64, 33.96], [2.55, 3.87, 33.77], [4.13, 5.98, 33.6], [2.46, 6.95, 32.9], [5.16, 2.04, 32.9], [0.78, 7.92, 32.2], [2.36, 0.2, 32.03], [1.95, 5.27, 31.84], [1.42, 2.38, 31.73], [4.13, 3.38, 31.72], [4.66, 0.53, 31.62], [5.06, 5.57, 31.42], [3.49, 7.66, 31.27], [5.17, 8.66, 30.59], [2.45, 3.74, 30.58], [1.42, 9.63, 29.87], [5.27, 1.93, 29.7], [0.25, 7.0, 29.54], [0.79, 4.14, 29.41], [3.48, 5.07, 29.36], [2.94, 2.18, 29.32], [2.53, 7.3, 29.1], [4.14, 9.38, 28.95], [2.45, 0.51, 28.19], [5.15, 5.49, 28.19], [0.8, 1.44, 27.54], [2.5, 3.65, 27.48], [1.93, 8.63, 27.11], [1.45, 5.79, 27.13], [4.13, 6.84, 27.1], [4.78, 3.94, 26.99], [5.02, 9.16, 26.88], [3.48, 1.34, 26.62], [2.5, 6.99, 25.88]], "largest_force_eV_per_A": 0.059}, "notes_on_the_results": {"warnings": ["SrCu₂O₂'s bare levels, and so the dipole, are those of its partly filled plane, and may be far from a real surface's. So may the line-up, where the crystals hardly bond.", "LaRhO₃'s bare levels, and so the dipole, are those of its partly filled plane, and may be far from a real surface's. So may the line-up, where the crystals hardly bond."]}, "run_times": ["structure search with the learned potential PET-MAD and D3 (170 atoms): 297 s on 16 vCPUs (Intel Xeon).", "r²SCAN+rVV10 potentials and edges of a bulk crystal in our DFT code, 2 runs (10 to 20 atoms): 6 to 8 s each on 16 vCPUs (AMD EPYC, Intel Xeon).", "HSE06 band edges of a bulk crystal in our DFT code (10 atoms): 11 s on 16 vCPUs (AMD EPYC).", "HSE06 band edges of a bulk crystal in our DFT code (20 atoms): 7 s on 60 vCPUs (AMD EPYC).", "r²SCAN+rVV10 relaxation of a slab in our DFT code, 3 runs (70 to 170 atoms): 89 to 1,116 s each on 16 vCPUs (AMD EPYC, Intel Xeon).", "r²SCAN+rVV10 single point of a slab in our DFT code, 3 runs (70 to 170 atoms): 90 to 342 s each on 16 vCPUs (AMD EPYC, Intel Xeon)."]}